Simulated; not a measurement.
{"formula": "Mo2B3", "space_group": "Cmcm", "property": "Bader charges", "method": {"name": "r²SCAN, with Bader's analysis of the density", "program": "our DFT code", "known_error": "In our tests on over 100 crystals, our DFT code's and VASP's mean charges of an element differed by 0.01 e in the median, and by about 0.3 e at most, in perchlorates, where our DFT code's match a calculation with all the electrons."}, "notes": ["Sites are numbered by element in the order of the structure's list, and are given only where an element's atoms differ by 0.05 e or more.", "A Bader charge is not an oxidation state: in a salt it's usually smaller, and in an alloy it also counts how the atoms share the space.", "Our own script averages the atoms' charges, and gives any maximum of the density on a bond between two like atoms of a non-metal or metalloid to those atoms.", "Electrons between the atoms, as in an electride, count as an atom's unless the density has a maximum there."], "structure": {"cell": {"a": 3.193, "b": 19.1, "c": 3.067}, "sites": [["Mo", "4c", 0, 0.0704, 0.25], ["Mo", "4c", 0, 0.8, 0.25], ["B", "4c", 0, 0.3835, 0.25], ["B", "4c", 0, 0.4771, 0.25], ["B", "4c", 0, 0.6698, 0.25]], "relaxed_in": "r²SCAN", "starting_structure": "a guess, made by putting other elements into another crystal's structure, and relaxing or resizing it with learned potentials"}, "values": {"mean_charges_e": {"Mo": 0.9, "B": -0.6}, "charges_of_unlike_sites_e": {"Mo1": 1.05, "Mo2": 0.76, "B1": -0.61, "B2": -0.54, "B3": -0.66}, "mean_basin_volumes_Å3": {"Mo": 12.0, "B": 7.6}}, "ground_state": {"method": "r²SCAN", "program": "our DFT code", "energy_above_hull_meV_per_atom": 89, "magnetic_order": "none"}, "run_times": {"this_property": ["Our DFT code, r²SCAN single point with Bader charges (10 atoms, 960 k-points): 25 s on 4 vCPUs (AMD EPYC)."]}}